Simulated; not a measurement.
{"series": "On HfF₄(100), one Hf atom takes 2 of a neutral base", "what_changes": "the ligand", "about": "These values are gathered from the members' own records, and the series may have further members that aren't given here. A pair of members is compared in the methods that have both. The methods disagree on it if two put it in opposite orders, each by more than any stated margin, and it's otherwise too close to tell if one is within that margin. Signs are counted likewise. A percentage is null where the mean size is within the margin. Agreement between methods doesn't show that they're right.", "quantities": [{"quantity": "the energy to take up the last ligand, in eV", "methods_and_checks": ["A model of a step in thermal atomic layer etching. Materials and reagents are varied systematically, so this pair needn't be a known or workable etch. Each value is the energy of its equation's right side less the left, so a large positive one is a very unfavourable step. What isn't in square brackets is a gas. Each gas is the one written molecule, though some would condense or form dimers, as those of Al and Ga do strongly. Plane-wave PAW DFT, with no zero-point terms. Learned potentials proposed the structures, r²SCAN+rVV10 converged them, and any other method is a single point on those. RPBE has no dispersion term, so can put a state that dispersion binds, as it does a large adsorbed molecule, far too high. This sort of step hasn't been checked against measurements on surfaces. With two or more ligands on the atom, one search alone can miss a far lower form. "], "members": [{"member": "CH₃CN", "note": "[Hf with 1 CH₃CN] + CH₃CN → [Hf with 2 CH₃CN].", "HSE06-D3(BJ)": -0.93, "rev-vdW-DF2": -0.87, "RPBE": -0.02, "ωB97M-V": -1.06}, {"member": "CO", "note": "[Hf with 1 CO] + CO → [Hf with 2 CO].", "r²SCAN+rVV10": -0.39, "HSE06-D3(BJ)": -0.24, "rev-vdW-DF2": -0.24, "RPBE": 0.36, "ωB97M-V": -0.32}, {"member": "NH₃", "note": "[Hf with 1 NH₃] + NH₃ → [Hf with 2 NH₃].", "r²SCAN+rVV10": -1.21, "HSE06-D3(BJ)": -1.06, "rev-vdW-DF2": -1.02, "RPBE": -0.35, "ωB97M-V": -1.17}, {"member": "N₂H₄", "note": "[Hf with 1 N₂H₄] + N₂H₄ → [Hf with 2 N₂H₄].", "r²SCAN+rVV10": -1.6, "HSE06-D3(BJ)": -1.38, "rev-vdW-DF2": -1.34, "RPBE": -0.38, "ωB97M-V": -1.59}, {"member": "PEt₃", "note": "One of its states wasn't found as a sound minimum, though it may have one."}, {"member": "PMe₃", "note": "[Hf with 1 PMe₃] + PMe₃ → [Hf with 2 PMe₃]. PMe₃ is trimethylphosphine. By a learned potential, the surface with 2 PMe₃ on its Hf atom is metastable by about 0.7 eV.", "r²SCAN+rVV10": -0.54, "HSE06-D3(BJ)": -0.28, "ωB97M-V": -0.59}, {"member": "THF", "note": "[Hf with 1 THF] + THF → [Hf with 2 THF]. THF is tetrahydrofuran.", "r²SCAN+rVV10": -1.07, "HSE06-D3(BJ)": -0.84, "rev-vdW-DF2": -0.81, "RPBE": 0.39, "ωB97M-V": -1.12}, {"member": "py", "note": "[Hf with 1 py] + pyridine → [Hf with 2 py]. py is pyridine.", "r²SCAN+rVV10": -1.2, "HSE06-D3(BJ)": -1.01, "rev-vdW-DF2": -0.92, "ωB97M-V": -1.29}]}, {"quantity": "the energy for the atom to leave with its ligands, in eV", "methods_and_checks": ["A model of a step in thermal atomic layer etching. Materials and reagents are varied systematically, so this pair needn't be a known or workable etch. Each value is the energy of its equation's right side less the left, so a large positive one is a very unfavourable step. What isn't in square brackets is a gas. Each gas is the one written molecule, though some would condense or form dimers, as those of Al and Ga do strongly. Plane-wave PAW DFT, with no zero-point terms. Learned potentials proposed the structures, r²SCAN+rVV10 converged them, and any other method is a single point on those. RPBE has no dispersion term, so can put a state that dispersion binds, as it does a large adsorbed molecule, far too high. This sort of step hasn't been checked against measurements on surfaces. With two or more ligands on the atom, one search alone can miss a far lower form. "], "members": [{"member": "CH₃CN", "note": "[Hf with 2 CH₃CN] → [vacancy] + HfF₄(CH₃CN)₂.", "r²SCAN+rVV10": 5.03, "HSE06-D3(BJ)": 4.52, "rev-vdW-DF2": 3.87, "RPBE": 0.84, "ωB97M-V": 5.11}, {"member": "CO", "note": "[Hf with 2 CO] → [vacancy] + HfF₄(CO)₂.", "r²SCAN+rVV10": 3.94, "HSE06-D3(BJ)": 3.37, "rev-vdW-DF2": 2.84, "RPBE": 0.2, "ωB97M-V": 3.93}, {"member": "NH₃", "note": "[Hf with 2 NH₃] → [vacancy] + HfF₄(NH₃)₂.", "r²SCAN+rVV10": 4.54, "HSE06-D3(BJ)": 4.03, "rev-vdW-DF2": 3.46, "RPBE": 0.81, "ωB97M-V": 4.55}, {"member": "N₂H₄", "note": "[Hf with 2 N₂H₄] → [vacancy] + HfF₄(N₂H₄)₂.", "r²SCAN+rVV10": 4.97, "HSE06-D3(BJ)": 4.27, "rev-vdW-DF2": 3.73, "RPBE": 0.54, "ωB97M-V": 5.03}, {"member": "PEt₃", "note": "One of its states wasn't found as a sound minimum, though it may have one."}, {"member": "PMe₃", "note": "[Hf with 2 PMe₃] → [vacancy] + HfF₄(PMe₃)₂. By a learned potential, the surface with 2 PMe₃ on its Hf atom is metastable by about 0.7 eV.", "r²SCAN+rVV10": 4.2, "HSE06-D3(BJ)": 3.59, "rev-vdW-DF2": 2.88, "ωB97M-V": 4.31}, {"member": "THF", "note": "[Hf with 2 THF] → [vacancy] + HfF₄(THF)₂.", "r²SCAN+rVV10": 4.42, "HSE06-D3(BJ)": 3.87, "rev-vdW-DF2": 3.25, "RPBE": -0.07, "ωB97M-V": 4.53}, {"member": "py", "note": "[Hf with 2 py] → [vacancy] + HfF₄(py)₂.", "r²SCAN+rVV10": 4.5, "HSE06-D3(BJ)": 3.93, "rev-vdW-DF2": 3.27, "ωB97M-V": 4.63}]}, {"quantity": "the energy of the whole removal from this site, in eV", "methods_and_checks": ["A model of a step in thermal atomic layer etching. Materials and reagents are varied systematically, so this pair needn't be a known or workable etch. Each value is the energy of its equation's right side less the left, so a large positive one is a very unfavourable step. What isn't in square brackets is a gas. Each gas is the one written molecule, though some would condense or form dimers, as those of Al and Ga do strongly. Plane-wave PAW DFT, with no zero-point terms. Learned potentials proposed the structures, r²SCAN+rVV10 converged them, and any other method is a single point on those. RPBE has no dispersion term, so can put a state that dispersion binds, as it does a large adsorbed molecule, far too high. This sort of step hasn't been checked against measurements on surfaces. With two or more ligands on the atom, one search alone can miss a far lower form. "], "members": [{"member": "CH₃CN", "note": "[surface] + 2 CH₃CN → [vacancy] + HfF₄(CH₃CN)₂.", "r²SCAN+rVV10": 2.25, "HSE06-D3(BJ)": 1.97, "rev-vdW-DF2": 1.51, "RPBE": 0.13, "ωB97M-V": 2.33}, {"member": "CO", "note": "[surface] + 2 CO → [vacancy] + HfF₄(CO)₂.", "r²SCAN+rVV10": 2.99, "HSE06-D3(BJ)": 2.68, "rev-vdW-DF2": 2.19, "RPBE": 0.65, "ωB97M-V": 3.12}, {"member": "NH₃", "note": "[surface] + 2 NH₃ → [vacancy] + HfF₄(NH₃)₂.", "r²SCAN+rVV10": 1.6, "HSE06-D3(BJ)": 1.33, "rev-vdW-DF2": 0.91, "RPBE": -0.44, "ωB97M-V": 1.66}, {"member": "N₂H₄", "note": "[surface] + 2 N₂H₄ → [vacancy] + HfF₄(N₂H₄)₂.", "r²SCAN+rVV10": 1.28, "HSE06-D3(BJ)": 1.07, "rev-vdW-DF2": 0.62, "RPBE": -0.52, "ωB97M-V": 1.38}, {"member": "PEt₃", "note": "[surface] + 2 PEt₃ → [vacancy] + HfF₄(PEt₃)₂.", "r²SCAN+rVV10": 1.69, "HSE06-D3(BJ)": 1.31, "rev-vdW-DF2": 1.03, "RPBE": 0.12, "ωB97M-V": 1.79}, {"member": "PMe₃", "note": "[surface] + 2 PMe₃ → [vacancy] + HfF₄(PMe₃)₂.", "r²SCAN+rVV10": 1.87, "HSE06-D3(BJ)": 1.5, "rev-vdW-DF2": 1.19, "RPBE": 0.05, "ωB97M-V": 1.99}, {"member": "THF", "note": "[surface] + 2 THF → [vacancy] + HfF₄(THF)₂.", "r²SCAN+rVV10": 1.57, "HSE06-D3(BJ)": 1.43, "rev-vdW-DF2": 0.96, "RPBE": -0.02, "ωB97M-V": 1.61}, {"member": "py", "note": "[surface] + 2 pyridine → [vacancy] + HfF₄(py)₂.", "r²SCAN+rVV10": 1.37, "HSE06-D3(BJ)": 1.11, "rev-vdW-DF2": 0.69, "RPBE": -0.37, "ωB97M-V": 1.4}], "agreement": {"margin": 0.03, "all methods but RPBE": {"on_each_member's_sign": {"agree": 8, "disagree": 0}, "on_each_pair's_order": {"agree": 24, "disagree": 2, "too_close_to_tell": 2}}, "all methods": {"on_each_member's_sign": {"agree": 4, "disagree": 3, "too_close_to_tell": 1}, "on_each_pair's_order": {"agree": 21, "disagree": 4, "too_close_to_tell": 3}}, "HSE06-D3(BJ) against r²SCAN+rVV10": {"on_each_member's_sign": {"agree": 8, "disagree": 0}, "on_each_pair's_order": {"agree": 25, "disagree": 1, "too_close_to_tell": 2}, "mean_difference": -0.278, "mean_absolute_difference_as_percent_of_the_mean_size": 15.2, "mean_absolute_difference_in_changes_between_members_as_percent_of_their_mean_size": 15.2}, "rev-vdW-DF2 against r²SCAN+rVV10": {"on_each_member's_sign": {"agree": 8, "disagree": 0}, "on_each_pair's_order": {"agree": 27, "disagree": 0, "too_close_to_tell": 1}, "mean_difference": -0.69, "mean_absolute_difference_as_percent_of_the_mean_size": 37.8, "mean_absolute_difference_in_changes_between_members_as_percent_of_their_mean_size": 10.5}, "ωB97M-V against r²SCAN+rVV10": {"on_each_member's_sign": {"agree": 8, "disagree": 0}, "on_each_pair's_order": {"agree": 26, "disagree": 0, "too_close_to_tell": 2}, "mean_difference": 0.0825, "mean_absolute_difference_as_percent_of_the_mean_size": 4.5, "mean_absolute_difference_in_changes_between_members_as_percent_of_their_mean_size": 7.1}, "RPBE against r²SCAN+rVV10": {"on_each_member's_sign": {"agree": 4, "disagree": 3, "too_close_to_tell": 1}, "on_each_pair's_order": {"agree": 24, "disagree": 2, "too_close_to_tell": 2}, "mean_difference": -1.88, "mean_absolute_difference_as_percent_of_the_mean_size": 102.7, "mean_absolute_difference_in_changes_between_members_as_percent_of_their_mean_size": 51.6}}}, {"quantity": "the energy of the whole removal from the bulk crystal, in eV", "methods_and_checks": ["A model of a step in thermal atomic layer etching. Materials and reagents are varied systematically, so this pair needn't be a known or workable etch. Each value is the energy of its equation's right side less the left, so a large positive one is a very unfavourable step. What isn't in square brackets is a gas. Each gas is the one written molecule, though some would condense or form dimers, as those of Al and Ga do strongly. Plane-wave PAW DFT, with no zero-point terms. Learned potentials proposed the structures, r²SCAN+rVV10 converged them, and any other method is a single point on those. RPBE has no dispersion term, so can put a state that dispersion binds, as it does a large adsorbed molecule, far too high. This sort of step hasn't been checked against measurements on surfaces. With two or more ligands on the atom, one search alone can miss a far lower form. "], "members": [{"member": "CH₃CN", "note": "[Hf's share of the crystal] + 2 CH₃CN → HfF₄(CH₃CN)₂.", "r²SCAN+rVV10": 1.33, "HSE06-D3(BJ)": 1.13, "rev-vdW-DF2": 0.8, "RPBE": -0.19, "ωB97M-V": 1.41}, {"member": "CO", "note": "[Hf's share of the crystal] + 2 CO → HfF₄(CO)₂.", "r²SCAN+rVV10": 2.07, "HSE06-D3(BJ)": 1.83, "rev-vdW-DF2": 1.48, "RPBE": 0.33, "ωB97M-V": 2.21}, {"member": "NH₃", "note": "[Hf's share of the crystal] + 2 NH₃ → HfF₄(NH₃)₂.", "r²SCAN+rVV10": 0.68, "HSE06-D3(BJ)": 0.48, "rev-vdW-DF2": 0.2, "RPBE": -0.76, "ωB97M-V": 0.75}, {"member": "N₂H₄", "note": "[Hf's share of the crystal] + 2 N₂H₄ → HfF₄(N₂H₄)₂.", "r²SCAN+rVV10": 0.36, "HSE06-D3(BJ)": 0.23, "rev-vdW-DF2": -0.09, "RPBE": -0.84, "ωB97M-V": 0.46}, {"member": "PEt₃", "note": "[Hf's share of the crystal] + 2 PEt₃ → HfF₄(PEt₃)₂.", "r²SCAN+rVV10": 0.77, "HSE06-D3(BJ)": 0.46, "rev-vdW-DF2": 0.32, "RPBE": -0.2, "ωB97M-V": 0.87}, {"member": "PMe₃", "note": "[Hf's share of the crystal] + 2 PMe₃ → HfF₄(PMe₃)₂.", "r²SCAN+rVV10": 0.95, "HSE06-D3(BJ)": 0.65, "rev-vdW-DF2": 0.47, "RPBE": -0.27, "ωB97M-V": 1.08}, {"member": "THF", "note": "[Hf's share of the crystal] + 2 THF → HfF₄(THF)₂.", "r²SCAN+rVV10": 0.65, "HSE06-D3(BJ)": 0.59, "rev-vdW-DF2": 0.25, "ωB97M-V": 0.69}, {"member": "py", "note": "[Hf's share of the crystal] + 2 pyridine → HfF₄(py)₂.", "r²SCAN+rVV10": 0.45, "HSE06-D3(BJ)": 0.26, "rev-vdW-DF2": -0.03, "RPBE": -0.69, "ωB97M-V": 0.48}]}]}